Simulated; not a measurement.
{"what": "One Ar atom of 15 eV hits bare MgO(100), along the normal, as an ion from a plasma would", "aimed_at": "a point 0.1 Å from the highest atom, which is O", "series": "Other records change one of the energy, the projectile, the angle, the aim and the surface.", "method": "Born–Oppenheimer dynamics on r²SCAN forces from plane-wave PAW DFT in VASP, at a cutoff of 400 eV, with the PAW files Mg_pv, O_GW_new and Ar_GW, the Γ point, Gaussian smearing of 0.08 eV and no dipole correction. Our script moved the atoms by velocity Verlet, with a varying time step. The slab was relaxed in r²SCAN, to forces of 0.03 eV/Å, and starts at rest, with no thermal or zero-point motion. The Ar arrives as a neutral atom with 15 eV far from the surface, and stands for an ion that has been neutralised on its way in. The atoms at the slab's back are on weak springs, with friction and a mass of at least 16 daltons, so that they take up the shock as a deep solid would. Atoms over 4.7 Å to the side of the first contact have a weaker friction, which takes up what would have spread sideways, unless the projectile has touched them or they're off their sites. Spin-polarised states are tried as atoms come loose. They're also tried every 70 steps while a bond is broken. If a trial's state is lower, and the atom or group that gains the moment is loose, that gets the difference back as motion, having been pulled back by too high a state. Otherwise the difference is lost. Whatever comes clear of the slab is taken out of the cell, and its energy is corrected for the rest of its way by calculating it and the slab apart. The run ends 60 fs after the last atom had 1 eV or was on its way out, or at a limit of time or steps. It goes on for up to 510 fs after the hardest collision while a halogen, or a projectile heavier than He, is driven in and most of the energy is potential, since it may then rebound. If a bond has changed, an atom other than H is over 2 Å from its place, or the slab has gained or lost an atom, it's then relaxed with its back held, which is a sudden quench.", "surface": "The slab was cut from the bulk crystal, with 3 planes, of which the lowest is held. Its back is bare and relaxed. For this impact it was thickened by 6.2 Å of its crystal. The cell is Mg₉₆O₉₆, over 141 Å², and 10.5 Å thick. Here only 32 atoms count as its back, and the rest are free.", "known_errors": "This is one trajectory, and no yield or mean. The first collision changes smoothly with the aim and the energy, but what leaves and what damage stays can change wholly with a shift of a few tenths of an Å, as a real surface's vibrations would bring. The surface is undamaged, where one under a plasma is soon disordered. The electrons stay in their ground state, so an ion's neutralisation energy and any heating of the electrons are left out. The usual cells' sizes and frictions were tested with the learned potential NEP89 and a ZBL repulsion, on 780 impacts of Ar at 25 to 75 eV on 13 surfaces, against cells of about 800 to 1,500 atoms, which for the amorphous ones were wider but no deeper. The projectile's fate was the same in 97%, and the energy that it kept differed by a mean 0.4% of the impact's. Where either cell lost an atom off its top, both lost as many in about 70%. The counts of broken bonds differed by 28% of their mean. This sort of impact hasn't been checked against measurements.", "doubts": ["Some of these results are doubtful; see the notes after them."], "depths": "Depths count down from the host's top, which is the highest atom of its own elements in the slab at rest, outside any loose molecule, and are negative above that. Bonds are judged by distance.", "first_atoms_near_the_line_of_flight_in_r²SCAN": [{"atom": "O", "depth_Å": 0.0, "off_the_line_by_Å": 0.09, "bonded_to": "5 Mg", "its_shortest_bond_Å": 2.08, "Bader_charge_e": -1.73}, {"atom": "Mg", "depth_Å": 2.1, "off_the_line_by_Å": 0.1, "bonded_to": "6 O", "its_shortest_bond_Å": 2.09, "Bader_charge_e": 1.73}, {"atom": "O", "depth_Å": 4.19, "off_the_line_by_Å": 0.09, "bonded_to": "6 Mg", "its_shortest_bond_Å": 2.09, "Bader_charge_e": -1.73}, {"atom": "Mg", "depth_Å": 6.29, "off_the_line_by_Å": 0.1, "bonded_to": "6 O", "its_shortest_bond_Å": 2.09, "Bader_charge_e": 1.73}], "outcome_in_r²SCAN": "The Ar is reflected, and keeps 3.75 eV (25.0% of its energy). Nothing else leaves within 205 fs. No bond is left broken or new.", "the_trajectory_in_r²SCAN": {"fs": 205, "steps": 82, "the_projectile's_greatest_depth_Å": -1.0, "its_closest_approaches_Å": {"Mg": 2.32, "O": 1.8}, "what_came_clear": [{"what": "Ar", "through": "the top", "clear_after_fs": 145, "kinetic_energy_far_away_eV": 3.75, "degrees_from_the_normal": 12, "turned_by_degrees": 168, "cost_of_the_rest_of_its_way_when_taken_out_eV": 0.01}], "greatest_kinetic_energy_of_one_of_the_slab's_atoms_eV": {"Mg": {"in_the_trajectory": 4.53, "from_a_head-on_collision_of_two_free_atoms": 14.11}, "O": {"in_the_trajectory": 3.51, "from_a_head-on_collision_of_two_free_atoms": 12.25}}, "where_the_energy_is_at_the_end_eV": {"the_motion_of_all_that_left": 3.75, "the_motion_of_all_that_stayed": 5.63, "potential_energy": 3.72, "taken_up_by_friction": 2.57, "lost_by_the_total's_error": -0.67}, "some_steps": {"columns": ["fs", "the projectile's depth, Å", "its kinetic energy, eV", "its nearest atom, Å", "the slab's kinetic energy, eV", "the potential energy, eV"], "rows": [[1.3, -3.54, 15.03, "O 3.54", 0.0, -0.03], [8.9, -2.89, 14.94, "O 2.89", 0.0, 0.08], [16.7, -2.24, 13.86, "O 2.27", 0.04, 1.12], [25.2, -1.61, 8.11, "O 1.81", 1.62, 5.32], [27.3, -1.48, 6.26, "O 1.80", 2.69, 6.1], [52.2, -1.05, 0.57, "O 2.08", 4.39, 10.17], [76.3, -1.71, 2.45, "O 2.67", 4.37, 8.47], [94.1, -2.36, 3.25, "O 2.65", 6.64, 5.37], [109.1, -2.96, 3.68, "O 2.87", 5.56, 5.92], [124.1, -3.59, 3.79, "O 3.34", 5.3, 5.92], [139.1, -4.21, 3.77, "O 3.98", 6.05, 4.81], [181.1, null, null, null, 3.54, 6.46]]}}, "the_hardest_collision": {"about": "The step with the greatest force on the projectile, before anything had left. Its potential energy counts from the slab at rest and the projectile far away, and is a single point in each method on r²SCAN's structures.", "fs": 27.3, "depth_Å": -1.48, "nearest_atom": "O", "distance_Å": 1.8, "r²SCAN_force_eV_per_Å": 15.6, "the_projectile's_kinetic_energy_eV": 6.26, "potential_energy_eV": {"r²SCAN": 6.1, "r²SCAN+rVV10": 5.95, "PBEsol": 5.75, "RPBE": 6.56}, "the_methods'_spread": "0.81 eV, which is 5% of the impact's energy"}, "starting_structure": {"about": "36 atoms at and beneath the first contact, relaxed in r²SCAN. All places are in Cartesian Å, with x and y from the aim, and z from the host's top. The line of flight crosses x = y = 0 at z = 0.00.", "cell": [[11.866, 0.0, 0.0], [0.0, 11.866, 0.0], [0.0, 0.0, 24.5]], "r²SCAN_gap_on_these_k-points_eV": 4.3, "atoms": ["O -0.08 -0.03 0.00", "O 2.88 -0.03 0.00", "O -0.08 2.94 0.00", "O -0.08 -2.99 0.00", "O -3.05 -0.03 0.00", "O 2.88 2.94 0.00", "O 2.88 -2.99 0.00", "O -3.05 2.94 0.00", "O -3.05 -2.99 0.00", "Mg 1.39 1.45 -0.04", "Mg 1.39 -1.52 -0.04", "Mg -1.58 1.45 -0.04", "Mg -1.58 -1.52 -0.04", "Mg 4.36 1.45 -0.04", "Mg 4.36 -1.52 -0.04", "Mg 1.39 4.42 -0.04", "Mg -1.58 4.42 -0.04", "Mg 1.39 -4.48 -0.04", "Mg -0.09 -0.03 -2.10", "Mg 2.88 -0.03 -2.10", "Mg -0.09 2.93 -2.10", "Mg -0.09 -3.00 -2.10", "Mg -3.06 -0.03 -2.10", "Mg 2.88 2.93 -2.10", "Mg 2.88 -3.00 -2.10", "Mg -3.06 2.93 -2.10", "Mg -3.06 -3.00 -2.10", "O 1.40 1.45 -2.11", "O 1.40 -1.51 -2.11", "O -1.57 1.45 -2.11", "O -1.57 -1.51 -2.11", "O -0.08 -0.03 -4.19", "Mg 1.39 1.45 -4.20", "Mg 1.39 -1.51 -4.20", "Mg -1.58 1.45 -4.20", "Mg -1.58 -1.51 -4.20"]}, "notes_on_the_results": {"doubts": ["The total energy rose by up to 0.73 eV (5% of the impact's energy)."]}, "run_times": ["r²SCAN relaxation in VASP (192 atoms): 1,976 s on 32 vCPUs (AMD EPYC).", "single points of a free atom or molecule in VASP, in several spin states (r²SCAN) (1 atoms): 32 s on 16 vCPUs (AMD EPYC).", "a leg of a r²SCAN trajectory in VASP, 2 runs (193 atoms): 2,052 to 7,342 s each on 32 vCPUs (AMD EPYC, Intel Xeon).", "single points in VASP (r²SCAN, r²SCAN+rVV10, PBEsol, RPBE), 2 runs (192 to 193 atoms): 442 to 692 s each on 32 vCPUs (AMD EPYC).", "single points of a free atom or molecule in VASP, in several spin states (r²SCAN, r²SCAN+rVV10, PBEsol, RPBE) (1 atoms): 54 s on 16 vCPUs (AMD EPYC).", "r²SCAN single point in VASP, with Bader's charges by critic2 (192 atoms): 339 s on 32 vCPUs (AMD EPYC)."]}